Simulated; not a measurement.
{"material": "Immm LiC(011) on R-3c Ga₂O₃(01-12)", "family": "junctions of semiconductors and insulators", "design": {"substrate": "Ga2O3 R-3c", "film": "LiC", "fit": 1}, "method": "One abrupt interface between two stoichiometric slabs in vacuum, at 0 K, with the film strained to the substrate. Indices are on the axes of each space group's standard setting. Each crystal was relaxed beforehand in r²SCAN+rVV10 in VASP. The learned potential PET-MAD ranked its faces and endings, and with D3 chose the arrangement, and but for magnetic metals and some other magnets set the film's thinning and inner displacements and each slab's far face, which DFT holds as they are. r²SCAN+rVV10 in our DFT code (PAW, 480 eV, dipole correction) relaxed up to 6 Å on each side of the interface, and the same atoms of each slab alone, for up to three pairs of endings. The values are those of the pair with the highest work of separation less the cost of its two cuts, which is the potential's less what the bare slabs gain in DFT. Band edges are those of the unstrained bulk crystals in HSE06, plus any spin–orbit shift from r²SCAN in VASP, lined up by the atoms' potentials in each slab's middle, and followed to the interface along any field there.", "check_against_measurements": {"summary": "The valence offsets were compared with published measurements on 103 pairs, whatever face was measured, and the conduction offsets on 40, many of them derived from measured gaps. They were 0.91 and 0.93 eV off (root mean square). Half of the valence offsets were within 0.38 eV, but 19 missed by over 1 eV, and the worst by 3.9 eV. Sorted afterwards, those with a face that is said to be made neutral by a partly filled plane, or with a warning of a field, did no better than predicting no change, and those with a gap of over 6 eV were about 1.2 eV off. The work and the dipole are unchecked. About a fifth of the library was added after this comparison: most of its magnets, ordered alloys and semimetals, every crystal of over 24 atoms, and those with Pr, Nd or a noble gas.", "properties": {"valence offset": {"bar": "missed, with a mean error in a change of 0.92 eV, against a bar of 0.35 and 1.76 for predicting no change", "least_change_taken_as_resolved": "0.95 eV"}, "conduction offset": {"bar": "missed, with a mean error in a change of 0.70 eV, against a bar of 0.35 and 1.42 for predicting no change", "least_change_taken_as_resolved": "0.95 eV"}}}, "known_limit": "Our DFT code often warns that a k-mesh, which is shifted off Γ, lacks the crystal's symmetry. For 107 bulk crystals with that warning, the HSE06 gaps were within 0.1 eV of VASP's. Its effect on the slabs is untested.", "warnings": ["Nothing tests how far the two crystals would react in time, or whether this interface could be grown. Other faces, endings or oxygen contents can give very different values."], "substrate": {"formula": "Ga2O3", "space_group": "R-3c", "lattice_lengths_A": [4.985, 4.985, 13.421], "face": "(01-12)", "cells_in_the_ending": 1, "outer_planes_before_relaxing": "O₂, Ga₂ at 0.3 Å, O₂ at 1.1 Å, Ga₂ at 1.9 Å", "on_the_relaxed_bare_face": "each element's outermost atom lies at a depth of 0.0 Å for O and 0.4 Å for Ga", "hse06_gap_eV": 4.63, "r2scan_rvv10_gap_without_spin_orbit_coupling_eV": 3.53, "spin_orbit_coupling_included": true, "bare_ionisation_energy_eV": 8.15, "bare_electron_affinity_eV": 3.52}, "film": {"formula": "LiC", "space_group": "Immm", "lattice_lengths_A": [3.582, 4.812, 5.329], "face": "(011)", "cells_in_the_ending": 1, "outer_planes_before_relaxing": "Li, C at 0.5 Å, C at 1.4 Å, Li at 1.9 Å", "on_the_relaxed_bare_face": "each element's outermost atom lies at a depth of 0.0 Å for Li and 0.4 Å for C", "note": "The lattice lengths are the unstrained crystal's, and the bare levels the strained film's.", "hse06_gap_eV": 4.64, "r2scan_rvv10_gap_without_spin_orbit_coupling_eV": 3.68, "spin_orbit_coupling_included": false, "bare_ionisation_energy_eV": 6.26, "bare_electron_affinity_eV": 1.62}, "fit": "4 cells of LiC(011) on 2 of Ga₂O₃(01-12), with [100] along [20-2-1], in 53.0 Å² and 196 atoms; the film is strained by +4.9% and −1.7% in the plane and +0.5% along its normal", "values": {"valence_offset_eV": 0.18, "conduction_offset_eV": 0.18, "work_of_separation_J_per_m2": 1.69, "shortest_distance_across_A": 1.83, "interface_dipole_eV": -1.71, "alignment": "staggered (type II), with the lower conduction edge in Ga₂O₃ and the higher valence edge in LiC"}, "standard_errors": {}, "definitions": {"valence_offset_eV": "The film's valence edge less the substrate's.", "conduction_offset_eV": "The film's conduction edge less the substrate's.", "work_of_separation_J_per_m2": "The energy to part the interface into two relaxed slabs, with the film still strained.", "shortest_distance_across_A": "The shortest distance between an atom of the substrate and one of the film.", "interface_dipole_eV": "How far joining raises the film's levels against the substrate's, from where a common vacuum level puts them."}, "search": ["the learned potential PET-MAD, with D3's dispersion, relaxed 32 placings, and has a work of separation of 1.66 J/m² for this one", "Ga₂O₃ ends, before relaxing and in one cell of its face, in O₂, Ga₂ at 0.3 Å, O₂ at 1.1 Å, Ga₂ at 1.9 Å", "LiC ends, before relaxing and in one cell of its face, in Li, C at 0.5 Å, C at 1.4 Å, Li at 1.9 Å"], "other_endings": [], "bonding": "shortest distance across 1.83 Å (Li–O, the film's atom first); contacts within 1.17 times their covalent radii and 0.7 Å of both atoms' shortest: Li–O 9.4 per nm² at 1.83–2.02 Å, C–Ga 5.7 per nm² at 2.08–2.09 Å, Li–Ga 1.9 per nm² at 2.59 Å", "structure": {"cell_A": [[4.985, 5.32, 0.0], [-4.985, 5.32, 0.0], [0.0, 0.0, 51.2]], "symbols": "O O Ga Ga O O Ga Ga O O O O Ga Ga O O Ga Ga O O O O Ga Ga O O Ga Ga O O O O Ga Ga O O Ga Ga O O O O Ga Ga O O Ga Ga O O O O Ga Ga O O Ga Ga O O O O Ga Ga O O Ga Ga O O O O Ga Ga O O Ga Ga O O O O Ga Ga O O Ga Ga O O O O Ga Ga O O Ga Ga O O Li C C Li Li C C Li Li C C Li Li C C Li Li C C Li Li C C Li Li C C Li Li C C Li Li C C Li Li C C Li Li C C Li Li C C Li Li C C Li Li C C Li Li C C Li Li C C Li Li C C Li Li C C Li Li C C Li Li C C Li Li C C Li Li C C Li Li C C Li Li C C Li", "substrate_atoms": 100, "positions_from_the_learned_potential_A": [[0.73, 3.52, 6.74], [-3.22, 6.18, 6.74], [2.32, 2.64, 7.16], [-4.81, 5.3, 7.16], [-0.96, 6.75, 7.73], [3.45, 4.09, 7.73], [-0.04, 8.25, 8.54], [-2.45, 5.59, 8.54], [1.71, 2.19, 8.97], [0.78, 4.85, 8.97], [-1.72, 5.75, 10.32], [-0.77, 8.41, 10.32], [0.0, 10.3, 10.69], [-2.49, 7.65, 10.7], [1.51, 3.79, 11.45], [0.98, 1.13, 11.45], [2.49, 5.26, 12.22], [-0.0, 7.92, 12.22], [-0.76, 9.82, 12.55], [-1.74, 7.16, 12.55], [0.76, 2.76, 13.98], [-3.25, 5.42, 13.98], [-2.49, 7.32, 14.32], [-0.0, 9.98, 14.32], [-0.98, 6.13, 15.08], [-1.51, 8.79, 15.08], [-0.0, 7.6, 15.85], [2.49, 4.94, 15.85], [-3.25, 6.84, 16.19], [0.76, 4.18, 16.19], [3.25, 5.1, 17.61], [-0.76, 7.76, 17.61], [-0.0, 9.65, 17.95], [-2.49, 6.99, 17.95], [1.51, 3.14, 18.69], [-4.01, 5.8, 18.71], [2.5, 4.6, 19.47], [-0.01, 7.27, 19.46], [-0.77, 9.16, 19.85], [-1.73, 6.5, 19.83], [0.82, 2.09, 21.15], [1.75, 4.75, 21.22], [-2.46, 6.6, 21.59], [0.02, 9.3, 21.6], [-1.02, 5.44, 22.46], [-1.6, 8.05, 22.53], [-0.0, 7.0, 23.22], [2.46, 4.37, 23.17], [-3.39, 6.07, 23.47], [0.75, 3.45, 23.4], [0.73, 8.84, 6.74], [1.76, 6.18, 6.74], [2.32, 7.96, 7.16], [0.18, 5.3, 7.16], [-0.96, 1.43, 7.73], [-1.53, 4.09, 7.73], [-0.04, 2.93, 8.54], [2.54, 5.59, 8.54], [1.71, 7.51, 8.97], [-4.2, 4.85, 8.97], [3.26, 5.75, 10.32], [-0.77, 3.09, 10.32], [0.0, 4.99, 10.69], [2.49, 7.65, 10.7], [-3.47, 3.79, 11.45], [0.98, 6.45, 11.45], [-2.49, 5.26, 12.22], [-0.0, 2.6, 12.22], [-0.76, 4.5, 12.55], [3.25, 7.16, 12.55], [0.76, 8.08, 13.98], [1.74, 5.42, 13.98], [2.49, 7.32, 14.32], [-0.0, 4.66, 14.32], [4.01, 6.13, 15.08], [-1.51, 3.47, 15.08], [-0.0, 2.28, 15.85], [-2.49, 4.94, 15.85], [1.74, 6.84, 16.19], [0.76, 9.5, 16.19], [-1.74, 5.1, 17.61], [-0.76, 2.44, 17.61], [-0.0, 4.33, 17.95], [2.49, 6.99, 17.95], [1.51, 8.46, 18.71], [0.98, 5.8, 18.71], [-2.49, 4.6, 19.46], [-0.01, 1.95, 19.45], [-0.75, 3.86, 19.83], [3.24, 6.52, 19.82], [0.69, 7.41, 21.21], [-3.22, 4.74, 21.23], [2.42, 6.66, 21.57], [0.01, 4.07, 21.59], [4.01, 5.46, 22.37], [-1.5, 2.77, 22.34], [0.07, 1.67, 22.84], [-2.53, 4.23, 23.14], [1.71, 6.17, 23.35], [0.7, 8.82, 23.39], [0.13, 0.24, 44.46], [-1.31, 1.75, 44.09], [-0.65, 9.13, 43.26], [2.87, 5.37, 42.78], [-0.8, 9.29, 41.06], [2.72, 5.55, 40.6], [-4.07, 4.87, 39.68], [-0.57, 1.2, 39.25], [-4.26, 5.09, 37.52], [-0.76, 1.43, 37.09], [-1.32, 1.94, 36.09], [3.42, 4.92, 35.66], [-0.27, 8.81, 33.93], [3.23, 5.15, 33.5], [2.67, 5.66, 32.5], [-0.06, 0.66, 32.07], [2.47, 5.88, 30.34], [-0.25, 0.89, 29.91], [-0.87, 1.54, 29.04], [3.95, 4.48, 28.5], [-0.89, 1.52, 26.91], [3.67, 4.69, 26.27], [3.21, 4.45, 25.13], [-4.44, 4.95, 24.74], [-1.11, 4.23, 44.46], [-2.56, 5.74, 44.09], [-1.89, 2.48, 43.26], [-3.36, 4.04, 42.78], [-2.04, 2.64, 41.06], [-3.51, 4.22, 40.6], [-0.33, 3.54, 39.68], [-1.82, 5.19, 39.25], [-0.52, 3.76, 37.52], [-2.01, 5.42, 37.09], [-2.57, 5.93, 36.09], [-2.81, 3.59, 35.66], [-1.52, 2.16, 33.93], [-3.0, 3.82, 33.5], [-3.56, 4.33, 32.5], [-1.31, 4.65, 32.07], [-3.76, 4.55, 30.34], [-1.5, 4.88, 29.91], [-2.03, 5.47, 28.95], [-2.3, 3.09, 28.48], [-2.12, 5.42, 26.75], [-2.35, 3.17, 26.26], [-2.22, 3.7, 25.14], [-0.04, 3.98, 25.01], [2.63, 2.9, 44.46], [1.18, 4.41, 44.09], [-3.14, 6.47, 43.26], [0.38, 2.71, 42.78], [-3.29, 6.63, 41.06], [0.23, 2.89, 40.6], [-1.58, 7.53, 39.68], [1.92, 3.86, 39.25], [-1.77, 7.75, 37.52], [1.73, 4.09, 37.09], [1.17, 4.6, 36.09], [0.93, 2.26, 35.66], [-2.76, 6.15, 33.93], [0.74, 2.49, 33.5], [0.18, 3.0, 32.5], [2.43, 3.32, 32.07], [-0.02, 3.22, 30.34], [2.24, 3.55, 29.91], [1.68, 4.24, 29.04], [1.47, 1.74, 28.47], [1.57, 4.39, 26.92], [-3.73, 6.65, 26.33], [0.92, 2.52, 26.31], [-2.64, 7.37, 24.58], [1.38, 6.89, 44.46], [-0.07, 8.4, 44.09], [0.6, 5.14, 43.26], [-0.87, 6.7, 42.78], [0.45, 5.3, 41.06], [-1.02, 6.88, 40.6], [2.16, 6.2, 39.68], [0.68, 7.85, 39.25], [1.97, 6.42, 37.52], [0.49, 8.08, 37.09], [-0.08, 8.59, 36.09], [-0.32, 6.25, 35.66], [0.97, 4.82, 33.93], [-0.51, 6.48, 33.5], [-1.07, 6.99, 32.5], [1.18, 7.31, 32.07], [-1.26, 7.21, 30.34], [0.99, 7.54, 29.91], [0.44, 8.16, 28.97], [0.2, 5.8, 28.51], [0.26, 8.27, 26.76], [0.1, 6.02, 26.29], [-0.34, 6.54, 25.25], [2.03, 6.65, 25.08]], "relaxed_positions_A": [[0.73, 3.52, 6.74], [-3.22, 6.18, 6.74], [2.32, 2.64, 7.16], [-4.81, 5.3, 7.16], [-0.96, 6.75, 7.73], [3.45, 4.09, 7.73], [-0.04, 8.25, 8.54], [-2.45, 5.59, 8.54], [1.71, 2.19, 8.97], [0.78, 4.85, 8.97], [-1.72, 5.75, 10.32], [-0.77, 8.41, 10.32], [0.0, 10.3, 10.69], [-2.49, 7.65, 10.7], [1.51, 3.79, 11.45], [0.98, 1.13, 11.45], [2.49, 5.26, 12.22], [0.0, 7.92, 12.22], [-0.76, 9.82, 12.55], [-1.74, 7.16, 12.55], [0.76, 2.76, 13.98], [-3.25, 5.42, 13.98], [-2.49, 7.32, 14.32], [0.0, 9.98, 14.32], [-0.98, 6.13, 15.08], [-1.51, 8.79, 15.08], [0.0, 7.6, 15.85], [2.49, 4.94, 15.85], [-3.25, 6.84, 16.19], [0.76, 4.18, 16.19], [3.25, 5.1, 17.61], [-0.76, 7.76, 17.61], [0.0, 9.65, 17.95], [-2.49, 6.99, 17.95], [1.52, 3.15, 18.69], [-4.01, 5.8, 18.7], [2.5, 4.6, 19.47], [-0.01, 7.27, 19.46], [-0.77, 9.17, 19.84], [-1.73, 6.5, 19.82], [0.82, 2.09, 21.14], [1.75, 4.75, 21.21], [-2.45, 6.6, 21.59], [0.03, 9.29, 21.6], [-1.01, 5.44, 22.46], [-1.6, 8.04, 22.53], [-0.01, 7.0, 23.23], [2.48, 4.38, 23.17], [-3.39, 6.07, 23.45], [0.77, 3.44, 23.41], [0.73, 8.84, 6.74], [1.76, 6.18, 6.74], [2.32, 7.96, 7.16], [0.18, 5.3, 7.16], [-0.96, 1.43, 7.73], [-1.53, 4.09, 7.73], [-0.04, 2.93, 8.54], [2.54, 5.59, 8.54], [1.71, 7.51, 8.97], [-4.2, 4.85, 8.97], [3.26, 5.75, 10.32], [-0.77, 3.09, 10.32], [0.0, 4.99, 10.69], [2.49, 7.65, 10.7], [-3.47, 3.79, 11.45], [0.98, 6.45, 11.45], [-2.49, 5.26, 12.22], [0.0, 2.6, 12.22], [-0.76, 4.5, 12.55], [3.25, 7.16, 12.55], [0.76, 8.08, 13.98], [1.74, 5.42, 13.98], [2.49, 7.32, 14.32], [0.0, 4.66, 14.32], [4.01, 6.13, 15.08], [-1.51, 3.47, 15.08], [0.0, 2.28, 15.85], [-2.49, 4.94, 15.85], [1.74, 6.84, 16.19], [0.76, 9.5, 16.19], [-1.74, 5.1, 17.61], [-0.76, 2.44, 17.61], [0.0, 4.33, 17.95], [2.49, 6.99, 17.95], [1.51, 8.47, 18.7], [0.98, 5.8, 18.7], [-2.49, 4.6, 19.46], [-0.01, 1.95, 19.45], [-0.74, 3.86, 19.83], [3.24, 6.52, 19.82], [0.7, 7.41, 21.2], [-3.22, 4.74, 21.22], [2.41, 6.66, 21.57], [0.02, 4.07, 21.59], [4.01, 5.45, 22.36], [-1.49, 2.77, 22.34], [0.07, 1.67, 22.83], [-2.52, 4.23, 23.15], [1.72, 6.18, 23.35], [0.7, 8.82, 23.38], [0.12, 0.27, 44.48], [-1.33, 1.78, 44.11], [-0.66, 9.16, 43.28], [2.86, 5.39, 42.8], [-0.81, 9.32, 41.08], [2.7, 5.58, 40.61], [-4.08, 4.9, 39.7], [-0.59, 1.23, 39.26], [-4.28, 5.12, 37.54], [-0.78, 1.46, 37.11], [-1.34, 1.97, 36.11], [3.41, 4.95, 35.67], [-0.29, 8.84, 33.95], [3.22, 5.18, 33.52], [2.65, 5.68, 32.52], [-0.08, 0.69, 32.08], [2.46, 5.91, 30.36], [-0.27, 0.92, 29.93], [-0.89, 1.56, 29.05], [3.94, 4.51, 28.5], [-0.88, 1.52, 26.92], [3.65, 4.72, 26.26], [3.21, 4.45, 25.12], [-4.41, 4.96, 24.77], [-1.13, 4.26, 44.48], [-2.58, 5.77, 44.11], [-1.91, 2.51, 43.28], [-3.38, 4.06, 42.8], [-2.06, 2.67, 41.08], [-3.53, 4.25, 40.61], [-0.34, 3.57, 39.7], [-1.83, 5.22, 39.26], [-0.54, 3.79, 37.54], [-2.02, 5.45, 37.11], [-2.58, 5.96, 36.11], [-2.83, 3.62, 35.67], [-1.53, 2.19, 33.95], [-3.02, 3.85, 33.52], [-3.58, 4.35, 32.52], [-1.33, 4.68, 32.08], [-3.77, 4.58, 30.36], [-1.52, 4.91, 29.93], [-2.05, 5.49, 28.96], [-2.31, 3.08, 28.48], [-2.12, 5.43, 26.76], [-2.34, 3.17, 26.26], [-2.23, 3.69, 25.13], [-0.05, 3.98, 25.02], [2.61, 2.93, 44.48], [1.16, 4.44, 44.11], [-3.16, 6.5, 43.28], [0.36, 2.73, 42.8], [-3.31, 6.66, 41.08], [0.21, 2.92, 40.61], [-1.59, 7.56, 39.7], [1.91, 3.89, 39.26], [-1.79, 7.78, 37.54], [1.72, 4.12, 37.11], [1.16, 4.63, 36.11], [0.91, 2.29, 35.67], [-2.78, 6.18, 33.95], [0.72, 2.52, 33.52], [0.16, 3.02, 32.52], [2.41, 3.35, 32.08], [-0.03, 3.25, 30.36], [2.22, 3.58, 29.93], [1.67, 4.26, 29.04], [1.46, 1.77, 28.48], [1.56, 4.4, 26.94], [-3.75, 6.64, 26.3], [0.94, 2.53, 26.32], [-2.69, 7.43, 24.54], [1.36, 6.92, 44.48], [-0.08, 8.43, 44.11], [0.58, 5.17, 43.28], [-0.88, 6.72, 42.8], [0.43, 5.33, 41.08], [-1.04, 6.91, 40.61], [2.15, 6.23, 39.7], [0.66, 7.88, 39.26], [1.95, 6.45, 37.54], [0.47, 8.11, 37.11], [-0.09, 8.62, 36.11], [-0.33, 6.28, 35.67], [0.96, 4.85, 33.95], [-0.52, 6.51, 33.52], [-1.08, 7.01, 32.52], [1.17, 7.34, 32.08], [-1.28, 7.24, 30.36], [0.98, 7.57, 29.93], [0.42, 8.18, 28.98], [0.19, 5.81, 28.53], [0.25, 8.26, 26.78], [0.09, 6.03, 26.31], [-0.31, 6.52, 25.24], [2.06, 6.64, 25.09]], "largest_force_eV_per_A": 0.048}, "run_times": ["structure search with the learned potential PET-MAD and D3 (196 atoms): 770 s on 16 vCPUs (AMD EPYC).", "r²SCAN+rVV10 potentials and edges of a bulk crystal in our DFT code, 2 runs (4 to 10 atoms): 5 s each on 16 vCPUs (AMD EPYC).", "HSE06 band edges of a bulk crystal in our DFT code, 2 runs (4 to 10 atoms): 4 to 7 s each on 16 vCPUs (AMD EPYC).", "r²SCAN+rVV10 relaxation of a slab in our DFT code, 3 runs (96 to 196 atoms): 56 to 198 s each on 16 vCPUs (AMD EPYC, Intel Xeon).", "r²SCAN+rVV10 single point of a slab in our DFT code, 3 runs (96 to 196 atoms): 34 to 227 s each on 16 vCPUs (AMD EPYC, Intel Xeon)."]}